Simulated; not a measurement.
{"formula": "Ba2Bi2O7", "space_group": "Imma", "property": "Seebeck coefficient against doping and temperature", "of": {"carriers": "electrons"}, "method": {"name": "Boltzmann equation at a constant relaxation time, on r²SCAN's bands with spin–orbit coupling", "program": "The DFT code and BoltzTraP2 26.3.1", "known_error": "In our tests on 18 doped crystals with gaps under 1 eV in r²SCAN, it missed 76 measured coefficients by 24 μV/K in the median, and nine in ten by under 100."}, "notes": ["BoltzTraP2 interpolated the bands from 134 k-points that symmetry leaves distinct, and misses further points near the edges by about 1 meV.", "Each mass is that of one parabolic band with as many electrons and the same conductivity or Seebeck coefficient. Those are of the electrons alone, and count the undoped crystal's own among them.", "The values without an axis are for grains of all orientations side by side.", "While one sign of carrier conducts, the coefficient depends on how the relaxation time changes with energy, and not on its length. The second set of values has scattering in proportion to the density of states, which in doped crystals missed measurements by more, nearly always falling short, and sometimes had the wrong sign.", "The highest power factor is sought among the dopings of 10¹⁷ to 10²¹ per cm³ that give the coefficient the carriers' own sign, and leave the Fermi level within 0.5 eV of the gap.", "Doping only moves the Fermi level in the static crystal's bands, which is crude at 10²¹ per cm³. Phonon drag and polarons are left out, and whether the crystal can be so doped or so heated isn't calculated."], "caution": "Some of these results are doubtful; see the notes after them.", "values": {"net_doping_per_cm3": [1e+18, 1e+19, 1e+20, 1e+21], "seebeck_coefficient_microvolt_per_K": {"300 K": [-355, -170, -50, null], "600 K": [-433, -254, -96, null], "900 K": [-304, -289, -134, null]}, "seebeck_coefficient_with_scattering_by_density_of_states_microvolt_per_K": {"300 K": [-303, -127, -26, null], "600 K": [-388, -202, -56, null], "900 K": [-328, -243, -84, null]}, "seebeck_coefficient_by_axis_microvolt_per_K": {"a": {"300 K": [-356, -171, -51, null], "600 K": [-442, -256, -98, null], "900 K": [-371, -301, -138, null]}, "b": {"300 K": [-355, -171, -51, null], "600 K": [-438, -255, -97, null], "900 K": [-340, -296, -136, null]}, "c": {"300 K": [-354, -169, -48, null], "600 K": [-420, -250, -92, null], "900 K": [-222, -273, -128, null]}}, "conductivity_over_relaxation_time_1e18_per_ohm_m_s": {"300 K": [0.08, 0.78, 6.9, null], "600 K": [0.08, 0.74, 6.7, null], "900 K": [0.29, 0.77, 6.4, null]}, "conductivity_over_relaxation_time_by_axis_1e18_per_ohm_m_s": {"a": {"300 K": [0.07, 0.69, 6.2, null], "600 K": [0.07, 0.66, 6.1, null], "900 K": [0.25, 0.69, 5.9, null]}, "b": {"300 K": [0.084, 0.82, 7.3, null], "600 K": [0.084, 0.78, 7.2, null], "900 K": [0.3, 0.82, 6.9, null]}, "c": {"300 K": [0.086, 0.84, 7.1, null], "600 K": [0.085, 0.78, 6.9, null], "900 K": [0.33, 0.81, 6.5, null]}}, "undoped_seebeck_coefficient_microvolt_per_K": {"600 K": -396, "900 K": -291}, "undoped_seebeck_coefficient_with_scattering_by_density_of_states_microvolt_per_K": {"600 K": -513, "900 K": -340}, "undoped_seebeck_coefficient_by_axis_microvolt_per_K": {"a": {"600 K": -528, "900 K": -376}, "b": {"600 K": -461, "900 K": -337}, "c": {"600 K": -253, "900 K": -190}}, "undoped_conductivity_over_relaxation_time_1e18_per_ohm_m_s": {"600 K": 0.02, "900 K": 0.26}, "undoped_conductivity_over_relaxation_time_by_axis_1e18_per_ohm_m_s": {"a": {"600 K": 0.016, "900 K": 0.22}, "b": {"600 K": 0.02, "900 K": 0.27}, "c": {"600 K": 0.024, "900 K": 0.3}}, "undoped_carriers_of_each_sign_per_cm3": {"600 K": 2.3e+17, "900 K": 3.3e+18}, "fermi_level_above_the_conduction_band_bottom_eV": {"300 K": [-0.04, 0.04, 0.21, null], "600 K": [-0.14, -0.01, 0.2, null], "900 K": [-0.15, -0.07, 0.18, null]}, "conductivity_mass_in_electron_masses": {"300 K": [0.35, 0.36, 0.41, null], "600 K": [0.38, 0.38, 0.42, null], "900 K": [0.4, 0.4, 0.44, null]}, "seebeck_mass_in_electron_masses": {"300 K": [0.34, 0.34, 0.36, null], "600 K": [0.35, 0.35, 0.37, null], "900 K": [0.36, 0.36, 0.37, null]}, "highest_power_factor_over_relaxation_time_1e10_W_per_m_K2_s": {"300 K": 2.4, "600 K": 6.5, "900 K": 12}, "doping_at_that_power_factor_per_cm3": {"300 K": 2e+19, "600 K": 5e+19, "900 K": 1e+20}, "seebeck_coefficient_at_that_power_factor_microvolt_per_K": {"300 K": -133, "600 K": -133, "900 K": -136}, "gap_of_these_bands_eV": 0.63}, "structure": {"cell": {"a": 8.011, "b": 11.038, "c": 8.175}, "sites": [["Ba", "4a", 0, 0, 0], ["Ba", "4c", 0.25, 0.25, 0.25], ["Bi", "4b", 0, 0, 0.5], ["Bi", "4d", 0.25, 0.25, 0.75], ["O", "4e", 0, 0.25, 0.8512], ["O", "8h", 0, 0.0915, 0.2851], ["O", "16j", 0.204, 0.1192, 0.5673]], "relaxed_in": "r²SCAN", "starting_structure": "a guess, made by putting other elements into another crystal's structure, and relaxing or resizing it with learned potentials"}, "ground_state": {"method": "r²SCAN", "program": "dft", "energy_above_hull_meV_per_atom": 0, "magnetic_order": "none"}, "notes_on_the_results": {"notes": ["The undoped crystal's own electrons and holes change the coefficient by 10 μV/K or more up to 10¹⁸ per cm³ at 600 K and up to 10¹⁹ at 900 K, and the second set's often at heavier doping and lower temperature too. Those values hang on the gap, and on giving electrons and holes the same relaxation time. r²SCAN usually makes a gap too narrow. HSE06 gives these bands a gap of 1.47 eV.", "The bands have a gap of 0.63 eV, against a gap of 0.60 eV without spin–orbit coupling.", "Within 0.3 eV of their bottom, the conduction bands have minima at Γ (one valley).", "The undoped values hang on the gap, and the coefficient above all on the assumption that electrons and holes have the same relaxation time. At 300 K the gap is too wide for the sums to give them.", "A null Seebeck coefficient at one doping is where the Fermi level would lie over 0.5 eV beyond the gap, which wasn't calculated.", "The remaining notes are on the crystal's structure and ground state.", "At its size, the gap in r²SCAN is typically 20 to 40% too narrow, by our tests, and can be under half the real one."]}, "run_times": {"this_property": ["r²SCAN+SOC single point with band energies, 3 runs (22 atoms, 4×4×4 k-mesh): from 42 s (bands at 27 k-points) to 1.7 min (bands at 116 k-points) on 16 vCPUs (Intel Xeon), summing to 3.3 min.", "BoltzTraP2, band interpolation and Boltzmann transport (22 atoms, 20 bands, 134 irreducible k-points): 4 s on 4 vCPUs (AMD EPYC).", "BoltzTraP2, band interpolation and search for valleys (22 atoms, 20 bands, 134 irreducible k-points): 2 s on 4 vCPUs (AMD EPYC).", "Together these used 53 vCPU-minutes."]}}